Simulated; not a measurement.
{"series": "The wires of Ta2Si (CuAl2 type) along [100]", "what_changes": "the diameter, and with it the cross-section's shape and any surplus element", "about": "These values are gathered from the members' own records, and the series may have further members that aren't given here. A pair of members is compared in the methods that have both. The methods disagree on it if two put it in opposite orders, each by more than any stated margin, and it's otherwise too close to tell if one is within that margin. Signs are counted likewise. A percentage is null where the mean size is within the margin. Agreement between methods doesn't show that they're right.", "quantities": [{"quantity": "the ballistic conductance per area along [100], in 1/(fΩ m²)", "methods_and_checks": [{"for": ["0.45 nm, of Ta4Si2", "0.83 nm, of Ta14Si7"], "about": "Plane-wave DFT in VASP, for perfect, free-standing cuts through the crystal, relaxed in r²SCAN in their shortest repeat, and scaled to each other method's lattice. PBEsol+SOC has spin–orbit coupling. Sizes are nominal. The ballistic conductance counts the open channels at 300 K, and isn't a resistivity. It hasn't been checked against measurements."}, {"for": ["0.63 nm, of Ta8Si4"], "about": "Plane-wave DFT in VASP, for perfect, free-standing cuts through the crystal, relaxed in r²SCAN in their shortest repeat, and scaled to each other method's lattice. Sizes are nominal. The ballistic conductance counts the open channels at 300 K, and isn't a resistivity. It hasn't been checked against measurements."}], "members": [{"member": "0.45 nm, of Ta4Si2", "r²SCAN": 1.41, "PBEsol": 1.07, "RPBE": 1.21, "PBEsol+SOC": 1.06}, {"member": "0.63 nm, of Ta8Si4", "note": "It has moments in r²SCAN, unlike the bulk in these runs. r²SCAN tends to overestimate a metal's moments, so they may be too large or spurious. In RPBE the conductance changes by over half within 0.1 eV of the chemical potential, so a small error in the levels would move it much.", "r²SCAN": 0.316, "PBEsol": 0.403, "RPBE": 0.321}, {"member": "0.83 nm, of Ta14Si7", "note": "It has moments in r²SCAN, unlike the bulk in these runs. r²SCAN tends to overestimate a metal's moments, so they may be too large or spurious. The methods differ by over half on the largest moment, which is part of their spread. In r²SCAN two starts ended in different states of the spins, and this is the lowest that we found. ", "r²SCAN": 0.28, "PBEsol": 0.282, "RPBE": 0.272, "PBEsol+SOC": 0.277}], "agreement": {"margin": 0.01, "all methods": {"on_each_member's_sign": {"agree": 3, "disagree": 0}, "on_each_pair's_order": {"agree": 3, "disagree": 0}}, "PBEsol against r²SCAN": {"on_each_member's_sign": {"agree": 3, "disagree": 0}, "on_each_pair's_order": {"agree": 3, "disagree": 0}, "mean_difference": -0.0837, "mean_absolute_difference_as_percent_of_the_mean_size": 21.4, "mean_absolute_difference_in_changes_between_members_as_percent_of_their_mean_size": 37.8}, "RPBE against r²SCAN": {"on_each_member's_sign": {"agree": 3, "disagree": 0}, "on_each_pair's_order": {"agree": 3, "disagree": 0}, "mean_difference": -0.0677, "mean_absolute_difference_as_percent_of_the_mean_size": 10.6, "mean_absolute_difference_in_changes_between_members_as_percent_of_their_mean_size": 18.1}, "PBEsol+SOC against r²SCAN": {"on_each_member's_sign": {"agree": 2, "disagree": 0}, "on_each_pair's_order": {"agree": 1, "disagree": 0}, "mean_difference": -0.176, "mean_absolute_difference_as_percent_of_the_mean_size": 20.9, "mean_absolute_difference_in_changes_between_members_as_percent_of_their_mean_size": 30.7}}}, {"quantity": "the excess energy over the bulk and any surplus element, for the nominal surface, in J/m²", "methods_and_checks": [{"for": ["0.45 nm, of Ta4Si2", "0.83 nm, of Ta14Si7"], "about": "Plane-wave DFT in VASP, for perfect, free-standing cuts through the crystal, relaxed in r²SCAN in their shortest repeat, and scaled to each other method's lattice. PBEsol+SOC has spin–orbit coupling. Sizes are nominal. The ballistic conductance counts the open channels at 300 K, and isn't a resistivity. It hasn't been checked against measurements."}, {"for": ["0.63 nm, of Ta8Si4"], "about": "Plane-wave DFT in VASP, for perfect, free-standing cuts through the crystal, relaxed in r²SCAN in their shortest repeat, and scaled to each other method's lattice. Sizes are nominal. The ballistic conductance counts the open channels at 300 K, and isn't a resistivity. It hasn't been checked against measurements."}], "members": [{"member": "0.45 nm, of Ta4Si2", "r²SCAN": 2.84, "PBEsol": 2.93, "RPBE": 2.44}, {"member": "0.63 nm, of Ta8Si4", "note": "It has moments in r²SCAN, unlike the bulk in these runs. r²SCAN tends to overestimate a metal's moments, so they may be too large or spurious. In RPBE the conductance changes by over half within 0.1 eV of the chemical potential, so a small error in the levels would move it much.", "r²SCAN": 2.88, "PBEsol": 3.01, "RPBE": 2.52}, {"member": "0.83 nm, of Ta14Si7", "note": "It has moments in r²SCAN, unlike the bulk in these runs. r²SCAN tends to overestimate a metal's moments, so they may be too large or spurious. The methods differ by over half on the largest moment, which is part of their spread. In r²SCAN two starts ended in different states of the spins, and this is the lowest that we found. ", "r²SCAN": 2.93, "PBEsol": 3.04, "RPBE": 2.56}], "agreement": {"margin": 0.03, "all methods": {"on_each_member's_sign": {"agree": 3, "disagree": 0}, "on_each_pair's_order": {"agree": 2, "disagree": 0, "too_close_to_tell": 1}}, "PBEsol against r²SCAN": {"on_each_member's_sign": {"agree": 3, "disagree": 0}, "on_each_pair's_order": {"agree": 2, "disagree": 0, "too_close_to_tell": 1}, "mean_difference": 0.11, "mean_absolute_difference_as_percent_of_the_mean_size": 3.8, "mean_absolute_difference_in_changes_between_members_as_percent_of_their_mean_size": 44.4}, "RPBE against r²SCAN": {"on_each_member's_sign": {"agree": 3, "disagree": 0}, "on_each_pair's_order": {"agree": 3, "disagree": 0}, "mean_difference": -0.377, "mean_absolute_difference_as_percent_of_the_mean_size": 13.1, "mean_absolute_difference_in_changes_between_members_as_percent_of_their_mean_size": 44.4}}}]}